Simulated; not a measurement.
{"property": "wetting of a surface by a metal: the energies of its first pseudomorphic layers", "metal": "Re", "substrate": "Ti(0001)", "series": ["Whole layers on Ti(0001), by the metal", "Whole layers of Re, by the substrate"], "slab": "The slab was cut from the bulk crystal, and its lowest 2 atoms are held. Its cell has 8 atoms.", "method": "Plane-wave PAW DFT, with a dipole correction, a 16×16 k-mesh and 0.15 eV of Gaussian smearing, from which the energies are extrapolated to none. r²SCAN+rVV10 (cutoff 450 eV) chose the structures. PBEsol (420 eV), rev-vdW-DF2 (420 eV) and RPBE (420 eV) relaxed those again wherever they give a value, with no wider search. Each of these has its own lattice constant, with r²SCAN+rVV10's c/a. In the DFT code each final energy had a search for lower electronic states with collinear spins, which doesn't try every magnetic order. There is no spin–orbit, zero-point or thermal term, and no vibrations were calculated. The free atom is in each method's lowest state, which needn't be the real atom's.", "search": "Each layer has one atom in the face's smallest cell. It was relaxed from each deep hollow of the best stack so far. Each method then relaxed the best again from a shifted start with no symmetry, while the other places may be saddles. The buried layer began as the first, with its atom and the substrate's top one swapped. The face's smallest cell allows nothing with a longer period, such as a slightly denser or looser layer, a dislocation, a ripple, or an alloy or antiferromagnetic order within a layer, any of which could lie lower. The clean face is unreconstructed too, which favours wetting where the real one reconstructs.", "definitions": "A layer's energy is the best stack's with it less the best without it, for each atom, over the unstrained bulk metal. If the first is negative, a whole layer is lower than large islands on this bare surface, so the metal wets it in equilibrium. If it's positive, this pseudomorphic layer alone doesn't wet.", "known_errors": "This method missed our own mark against measurements. In r²SCAN+rVV10 the first layer's sign gave the observed growth in 29 of 35 pairs, and wrongly said 'wets' in 1 and 'does not wet' in 5, while guessing that metals alone are wetted gets 29. Most of the latter misses are cobalt's. Real growth needn't be in equilibrium, and no nitride or carbide was among those pairs. On twelve of their own faces, metals' layers, which should be zero, were within 0.04 eV of it (about 1% of their cohesive energies). The smallest cell can hold a layer that isn't stable. Growing a stack layer by layer can miss a lower one. ", "doubts": ["Some of these results are doubtful; see the notes after them."], "layers'_energies_over_the_bulk_metal_eV": {"layer 1": {"r²SCAN+rVV10": 0.39, "PBEsol": 0.3, "rev-vdW-DF2": 0.25, "RPBE": 0.27}, "layer 2": {"r²SCAN+rVV10": 0.32, "PBEsol": 0.26, "rev-vdW-DF2": 0.26, "RPBE": 0.31}, "layer 3": {"r²SCAN+rVV10": 0.3, "PBEsol": 0.28, "rev-vdW-DF2": 0.26, "RPBE": 0.31}}, "agreement_on_the_sign": {"layer 1": "all 4 methods agree", "layer 2": "all 4 methods agree", "layer 3": "all 4 methods agree"}, "first_layer's_change_of_the_surface_energy_J_per_m2": {"r²SCAN+rVV10": 0.83, "PBEsol": 0.66, "rev-vdW-DF2": 0.55, "RPBE": 0.56}, "first_layer's_binding_against_free_atoms_eV": {"r²SCAN+rVV10": 7.57, "PBEsol": 8.49, "rev-vdW-DF2": 7.83, "RPBE": 6.78}, "first_layer_buried_under_the_substrate's_top_layer_over_lying_on_it_eV": {"r²SCAN+rVV10": -0.71, "PBEsol": -0.63, "rev-vdW-DF2": -0.6, "RPBE": -0.54}, "free_atom's_unpaired_electrons": {"r²SCAN+rVV10": 5.0, "PBEsol": 5.0, "rev-vdW-DF2": 5.0, "RPBE": 5.0}, "bulk_metal_cohesive_energy_eV": {"r²SCAN+rVV10": 7.96, "PBEsol": 8.79, "rev-vdW-DF2": 8.08, "RPBE": 7.04}, "in_r²SCAN+rVV10": {"surface_cell_ang": [[2.928, 0.0], [1.464, 2.536]], "bulk_metal": "hcp, with a = 2.752 Å and c = 4.453 Å", "principal_strains_of_the_layers_percent": {"against its own hcp (0001)": [6.4, 6.4]}, "clean_slab": {"work_function_eV": 4.09}, "with 1 layer": {"neighbours_beneath_from_the_first_layer_up": ["2 Ti at 2.42 Å"], "top_layer's_other_places_over_this_one_eV": {"3 Ti at 2.46 Å, and straight above Ti at a depth of 4.35 Å": 0.36}, "Hirshfeld_moments_from_the_first_layer_up_muB": [0.0], "top_layer's_d_band_centre_within_-10_to_8_eV_of_the_Fermi_level_eV": -0.29, "work_function_eV": 4.79, "atoms_ang": ["Ti 0.000 0.000 2.000", "Ti 2.928 1.690 4.313", "Ti 0.001 -0.004 6.685", "Ti 2.928 1.686 8.989", "Ti -0.001 -0.007 11.299", "Ti 2.923 1.684 13.637", "Ti -0.012 -0.002 15.892", "Ti 3.154 1.550 18.355", "Re 6.806 2.823 20.285"]}, "with 2 layers": {"neighbours_beneath_from_the_first_layer_up": ["2 Ti at 2.65 Å", "1 Re at 2.59 Å and 2 Re at 2.60 Å"], "top_layer's_other_places_over_this_one_eV": {"3 Re at 2.60 Å": 0.04}, "Hirshfeld_moments_from_the_first_layer_up_muB": [0.0, 0.0], "top_layer's_d_band_centre_within_-10_to_8_eV_of_the_Fermi_level_eV": -0.48, "work_function_eV": 4.91, "atoms_ang": ["Ti 0.000 0.000 2.000", "Ti 2.928 1.690 4.313", "Ti 0.000 0.004 6.681", "Ti 2.928 1.695 8.984", "Ti 0.000 0.009 11.301", "Ti 2.928 1.699 13.608", "Ti 0.000 0.002 15.931", "Ti 2.928 1.732 18.245", "Re 5.856 4.157 20.456", "Re 8.784 5.839 22.427"]}, "with 3 layers": {"neighbours_beneath_from_the_first_layer_up": ["2 Ti at 2.56 Å", "2 Re at 2.62 Å, and straight above Ti at a depth of 4.27 Å", "1 Re at 2.56 Å and 2 Re at 2.60 Å"], "top_layer's_other_places_over_this_one_eV": {"2 Re at 2.59 Å and 1 Re at 2.64 Å": 0.01}, "Hirshfeld_moments_from_the_first_layer_up_muB": [0.0, 0.0, 0.0], "top_layer's_d_band_centre_within_-10_to_8_eV_of_the_Fermi_level_eV": -0.51, "work_function_eV": 4.93, "atoms_ang": ["Ti 0.000 0.000 2.000", "Ti 2.928 1.690 4.313", "Ti 0.000 0.000 6.684", "Ti 2.928 1.689 8.986", "Ti 0.000 -0.002 11.299", "Ti 2.928 1.689 13.626", "Ti 0.000 -0.004 15.911", "Ti 2.928 1.766 18.297", "Re 5.856 4.334 20.394", "Re 8.784 6.875 22.571", "Re 11.712 8.528 24.526"]}, "with the buried layer": {"top_atoms_ang": ["Ti 2.938 1.678 13.608", "Ti -0.042 0.016 15.958", "Re 3.602 1.292 18.061", "Ti 4.346 2.552 20.073"]}}, "notes_on_the_results": {"doubts": ["The clean slab is magnetic in r²SCAN+rVV10, PBEsol, rev-vdW-DF2 and RPBE, which may be an artefact, and the energies there include whatever of that magnetism the metal quenches.", "With the stack of 3, a layer moved from r²SCAN+rVV10's structure by 0.6 Å in PBEsol, 0.7 Å in rev-vdW-DF2 and 0.5 Å in RPBE, so that energy is of another structure, which also affects any that is counted from it.", "Under the stack of 1 an atom of the substrate moved by 0.4 Å in PBEsol, so the energy there includes a change of the substrate itself."]}, "run_times": ["r²SCAN+rVV10 relaxation of a bulk metal in the DFT code, 2 runs (2 atoms): 12 to 15 s each on 8 vCPUs (AMD EPYC).", "r²SCAN+rVV10 relaxation of a clean slab (8 atoms): 199 s on 16 vCPUs (AMD EPYC).", "r²SCAN+rVV10 relaxation of whole layers, with the search for lower states, in the DFT code, 14 runs (9 to 11 atoms): 302 to 972 s each on 8 vCPUs (AMD EPYC, Intel Xeon).", "r²SCAN+rVV10 relaxation of whole layers from a shifted start, with no symmetry, in the DFT code, 4 runs (9 to 11 atoms): 236 to 430 s each on 8 vCPUs (AMD EPYC).", "PBEsol relaxation of a bulk metal in the DFT code, 2 runs (2 atoms): 9 s each on 8 vCPUs (AMD EPYC).", "PBEsol relaxation of a clean slab (8 atoms): 15 s on 16 vCPUs (AMD EPYC).", "PBEsol relaxation of whole layers, with the search for lower states, in the DFT code, 4 runs (9 to 11 atoms): 176 to 402 s each on 8 vCPUs (AMD EPYC).", "PBEsol relaxation of whole layers from a shifted start, with no symmetry, in the DFT code, 4 runs (9 to 11 atoms): 163 to 377 s each on 8 vCPUs (AMD EPYC, Intel Xeon).", "rev-vdW-DF2 relaxation of a bulk metal in the DFT code, 2 runs (2 atoms): 9 to 11 s each on 8 vCPUs (AMD EPYC).", "rev-vdW-DF2 relaxation of a clean slab (8 atoms): 16 s on 16 vCPUs (AMD EPYC).", "rev-vdW-DF2 relaxation of whole layers, with the search for lower states, in the DFT code, 4 runs (9 to 11 atoms): 212 to 331 s each on 8 vCPUs (AMD EPYC).", "rev-vdW-DF2 relaxation of whole layers from a shifted start, with no symmetry, in the DFT code, 4 runs (9 to 11 atoms): 191 to 368 s each on 8 vCPUs (AMD EPYC).", "RPBE relaxation of a bulk metal in the DFT code, 2 runs (2 atoms): 8 to 9 s each on 8 vCPUs (AMD EPYC).", "RPBE relaxation of a clean slab (8 atoms): 10 s on 16 vCPUs (AMD EPYC).", "RPBE relaxation of whole layers, with the search for lower states, in the DFT code, 4 runs (9 to 11 atoms): 207 to 660 s each on 8 vCPUs (AMD EPYC).", "RPBE relaxation of whole layers from a shifted start, with no symmetry, in the DFT code, 4 runs (9 to 11 atoms): 121 to 306 s each on 8 vCPUs (AMD EPYC).", "r²SCAN+rVV10 single point of a clean slab, with the search for lower states, in the DFT code (8 atoms): 87 s on 16 vCPUs (AMD EPYC).", "r²SCAN+rVV10 states of a free atom in the DFT code (1 atoms): 34 s on 8 vCPUs (AMD EPYC).", "PBEsol single point of a clean slab, with the search for lower states, in the DFT code (8 atoms): 73 s on 16 vCPUs (AMD EPYC).", "PBEsol states of a free atom in the DFT code (1 atoms): 11 s on 8 vCPUs (AMD EPYC).", "rev-vdW-DF2 single point of a clean slab, with the search for lower states, in the DFT code (8 atoms): 48 s on 16 vCPUs (AMD EPYC).", "rev-vdW-DF2 states of a free atom in the DFT code (1 atoms): 17 s on 8 vCPUs (AMD EPYC).", "RPBE single point of a clean slab, with the search for lower states, in the DFT code (8 atoms): 84 s on 16 vCPUs (AMD EPYC).", "RPBE states of a free atom in the DFT code (1 atoms): 10 s on 8 vCPUs (AMD EPYC)."]}